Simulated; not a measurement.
{"material": "C2/c Bi₂Se₃O₁₀(110) on C2/c CaAl₄O₇(11-1)", "family": "junctions of semiconductors and insulators", "design": {"substrate": "CaAl4O7", "film": "Bi2Se3O10", "fit": 1}, "method": "One abrupt interface between two stoichiometric slabs in vacuum, at 0 K, with the film strained to the substrate. Indices are on the axes of each space group's standard setting. Each crystal was relaxed beforehand in r²SCAN+rVV10 in VASP. The learned potential PET-MAD ranked its faces and endings, and with D3 chose the arrangement, and but for magnetic metals and some other magnets set the film's thinning and inner displacements and each slab's far face, which DFT holds as they are. r²SCAN+rVV10 in our DFT code (PAW, 480 eV, dipole correction) relaxed up to 6 Å on each side of the interface, and the same atoms of each slab alone, for up to three pairs of endings. The values are those of the pair with the highest work of separation less the cost of its two cuts, which is the potential's less what the bare slabs gain in DFT. That pair's bare substrate is then looked up in a table, made once beforehand, of the slabs that this library's calculations relaxed for the same cut of that face. The lowest in the same cell and on the same k-mesh is taken, unless one on another mesh, or in a smaller cell that tiles this one, is clearly lower. Any with more paired anions is passed over. The table's slab is run as it stands, in this cell and on this k-mesh, and here it's 0.27 J/m² lower than the search's own. So the work of separation, the substrate's bare levels and the dipole are that slab's. The bare film is the search's own, and may not be its lowest. The field that carries the joined cell's band edges to the interface is still fitted with the search's own slab. Band edges are those of the unstrained bulk crystals in HSE06, plus any spin–orbit shift, lined up by the atoms' potentials in each slab's middle, and followed to the interface along any field there. The spin–orbit shifts of Bi₂Se₃O₁₀ are HSE06's own, on that build. They're how far the whole zone's edges move, against the mean potential, when the coupling is turned on.", "check_against_measurements": {"summary": "The valence offsets were compared with published measurements on 103 pairs, whatever face was measured, and the conduction offsets on 40, many of them derived from measured gaps. They were 0.91 and 0.93 eV off (root mean square). Half of the valence offsets were within 0.38 eV, but 19 missed by over 1 eV, and the worst by 3.9 eV. Sorted afterwards, those with a face that is said to be made neutral by a partly filled plane, or with a warning of a field, did no better than predicting no change, and those with a gap of over 6 eV were about 1.2 eV off. The work and the dipole are unchecked. About a fifth of the library was added after this comparison: most of its magnets, ordered alloys and semimetals, every crystal of over 24 atoms, and those with Pr, Nd or a noble gas.", "properties": {"valence offset": {"bar": "missed, with a mean error in a change of 0.92 eV, against a bar of 0.35 and 1.76 for predicting no change", "least_change_taken_as_resolved": "0.95 eV"}, "conduction offset": {"bar": "missed, with a mean error in a change of 0.70 eV, against a bar of 0.35 and 1.42 for predicting no change", "least_change_taken_as_resolved": "0.95 eV"}}}, "known_limit": "Our DFT code often warns that a k-mesh, which is shifted off Γ, lacks the crystal's symmetry. For 107 bulk crystals with that warning, the HSE06 gaps were within 0.1 eV of VASP's. Its effect on the slabs is untested.", "warnings": ["Only those faces of Bi₂Se₃O₁₀ that have small cells were tried, so it may have one of lower energy.", "Nothing tests how far the two crystals would react in time, or whether this interface could be grown. Other faces, endings or oxygen contents can give very different values."], "caution": "Some of these results are doubtful; see the notes after them.", "substrate": {"formula": "CaAl4O7", "space_group": "C2/c", "lattice_lengths_A": [12.825, 8.862, 5.441], "face": "(11-1)", "cells_in_the_ending": 1, "outer_planes_before_relaxing": "Al₂O₂, O₂ at 0.5 Å, Al₂O₂ at 1.3 Å, Al₂O₂ at 1.7 Å", "on_the_relaxed_bare_face": "each element's outermost atom lies at a depth of 0.0 Å for O, 0.7 Å for Al and 3.5 Å for Ca", "hse06_gap_eV": 5.88, "r2scan_rvv10_gap_without_spin_orbit_coupling_eV": 4.73, "spin_orbit_coupling_included": false, "bare_ionisation_energy_eV": 8.51, "bare_electron_affinity_eV": 2.64}, "film": {"formula": "Bi2Se3O10", "space_group": "C2/c", "lattice_lengths_A": [15.754, 7.417, 8.029], "face": "(110)", "cells_in_the_ending": 1, "outer_planes_before_relaxing": "O, O at 0.3 Å, Se at 0.6 Å, O at 1.0 Å (the cut goes through a plane of O₂, and leaves it partly filled, with O)", "on_the_relaxed_bare_face": "each element's outermost atom lies at a depth of 0.0 Å for O, 0.5 Å for Se and 1.6 Å for Bi", "note": "The lattice lengths are the unstrained crystal's, and the bare levels the strained film's.", "hse06_gap_eV": 4.45, "r2scan_rvv10_gap_without_spin_orbit_coupling_eV": 3.95, "spin_orbit_coupling_included": true, "bare_ionisation_energy_eV": 8.2, "bare_electron_affinity_eV": 3.76}, "fit": "2 cells of Bi₂Se₃O₁₀(110) on 2 of CaAl₄O₇(11-1), with [1-10] along [112], in 128.7 Å² and 372 atoms; the film is strained by +2.1% and −3.8% in the plane and +1.6% along its normal", "values": {"valence_offset_eV": -0.92, "conduction_offset_eV": -2.35, "work_of_separation_J_per_m2": 0.94, "shortest_distance_across_A": 1.83, "interface_dipole_eV": -1.23, "alignment": "staggered (type II), with the lower conduction edge in Bi₂Se₃O₁₀ and the higher valence edge in CaAl₄O₇"}, "standard_errors": {}, "definitions": {"valence_offset_eV": "The film's valence edge less the substrate's.", "conduction_offset_eV": "The film's conduction edge less the substrate's.", "work_of_separation_J_per_m2": "The energy to part the interface into two relaxed slabs, with the film still strained.", "shortest_distance_across_A": "The shortest distance between an atom of the substrate and one of the film.", "interface_dipole_eV": "How far joining raises the film's levels against the substrate's, from where a common vacuum level puts them."}, "search": ["the learned potential PET-MAD, with D3's dispersion, relaxed 48 placings of 3 pairs of endings, and has a work of separation of 1.25 J/m² for this one, against its own bare slabs", "CaAl₄O₇ ends, before relaxing and in one cell of its face, in Al₂O₂, O₂ at 0.5 Å, Al₂O₂ at 1.3 Å, Al₂O₂ at 1.7 Å", "Bi₂Se₃O₁₀ ends, before relaxing and in one cell of its face, in O, O at 0.3 Å, Se at 0.6 Å, O at 1.0 Å (the cut goes through a plane of O₂, and leaves it partly filled, with O)"], "other_endings": ["with CaAl₄O₇ ending in Ca, O at 0.7 Å, Al₂O₂ at 1.2 Å, O₂ at 1.5 Å, the search's own cells rank 0.26 J/m² behind in the same DFT, and that pair was taken no further", "with CaAl₄O₇ ending in CaO, CaO at 0.8 Å, Al₂O₂ at 1.4 Å, O₂ at 1.7 Å, the search's own cells rank 0.39 J/m² behind in the same DFT, and that pair was taken no further"], "bonding": "shortest distance across 1.83 Å (O–Al, the film's atom first); contacts within 1.17 times their covalent radii and 0.7 Å of both atoms' shortest: O–Al 3.9 per nm² at 1.83–1.92 Å, Bi–O 2.3 per nm² at 2.15–2.31 Å", "structure": {"cell_A": [[-1.473, 8.257, 0.0], [-15.589, 0.0, 0.0], [0.0, 0.0, 51.84]], "symbols": "O Ca Ca O O Al O Al O O Al O Al O O Al O Al O O Al O Al O O Ca Ca O O Al O Al O O Al O Al O O Al O Al O O Al O Al O O Ca Ca O O Al O Al O O Al O Al O O Al O Al O O Al O Al O O Ca Ca O O Al O Al O O Al O Al O O Al O Al O O Al O Al O O Ca Ca O O Al O Al O O Al O Al O O Al O Al O O Al O Al O O Ca Ca O O Al O Al O O Al O Al O O Al O Al O O Al O Al O O Ca Ca O O Al O Al O O Al O Al O O Al O Al O O Al O Al O O Ca Ca O O Al O Al O O Al O Al O O Al O Al O O Al O Al O O O Se O Bi Se O O O O Se O O O Bi Bi O O O Se O O O O Se Bi O Se O O O O Se O Bi Se O O O O Se O O O Bi Bi O O O Se O O O O Se Bi O Se O O O O Se O Bi Se O O O O Se O O O Bi Bi O O O Se O O O O Se Bi O Se O O O O Se O Bi Se O O O O Se O O O Bi Bi O O O Se O O O O Se Bi O Se O O O O Se O Bi Se O O O O Se O O O Bi Bi O O O Se O O O O Se Bi O Se O O O O Se O Bi Se O O O O Se O O O Bi Bi O O O Se O O O O Se Bi O Se O O", "substrate_atoms": 192, "positions_from_the_learned_potential_A": [[-8.58, 6.58, 6.62], [-1.0, 4.4, 7.13], [-6.85, 7.73, 7.23], [-6.37, 4.25, 7.27], [-1.84, 0.11, 7.38], [-5.04, 3.06, 7.74], [-3.31, 2.69, 7.51], [-2.09, 7.16, 7.68], [-5.91, 1.56, 7.86], [-2.74, 5.54, 8.04], [-2.34, 1.45, 8.36], [-4.98, 4.0, 9.32], [-6.37, 5.0, 8.88], [-6.02, 6.69, 9.03], [-8.89, 7.83, 9.03], [-7.06, 1.27, 9.15], [-0.79, 2.26, 9.02], [-3.46, 4.88, 9.43], [-3.15, 0.85, 9.8], [-7.85, 4.8, 9.74], [-5.02, 7.49, 10.24], [-2.64, 3.73, 10.41], [-0.95, 3.45, 10.39], [-3.75, 6.27, 10.52], [-6.34, 1.61, 10.72], [-8.13, 6.91, 10.99], [-4.12, 2.21, 11.44], [-5.96, 7.6, 11.72], [-8.31, 2.96, 12.05], [-3.42, 5.56, 12.1], [-1.68, 5.41, 12.27], [-7.09, 1.67, 12.31], [-4.46, 4.25, 12.53], [-7.68, 0.06, 12.58], [-0.86, 4.23, 13.27], [-3.74, 6.86, 13.31], [-5.26, 7.81, 13.32], [-3.29, 1.22, 13.55], [-6.07, 2.28, 13.59], [-5.58, 3.95, 13.81], [-7.1, 4.9, 13.82], [-2.18, 7.52, 13.86], [-1.69, 3.44, 14.56], [-6.38, 7.51, 14.61], [-2.27, 1.83, 14.83], [-1.37, 6.34, 14.87], [-7.42, 6.2, 15.03], [-1.05, 0.54, 15.09], [-4.9, 4.17, 15.41], [-5.33, 1.31, 15.6], [-2.75, 4.79, 16.13], [-3.18, 1.93, 16.33], [-7.03, 5.56, 16.65], [-2.13, 8.16, 16.7], [-8.19, 8.02, 16.87], [-5.81, 4.27, 16.91], [-3.18, 6.85, 17.13], [-6.39, 2.66, 17.18], [-7.37, 6.84, 17.88], [-0.98, 1.2, 17.91], [-2.5, 2.15, 17.93], [-2.01, 3.83, 18.15], [-4.79, 4.88, 18.19], [-4.3, 6.55, 18.41], [-5.81, 7.5, 18.43], [-7.22, 1.87, 18.46], [-8.21, 6.04, 19.15], [-3.61, 1.81, 19.21], [-0.98, 4.43, 19.44], [-6.43, 0.65, 19.45], [-4.69, 0.53, 19.65], [-7.54, 3.13, 19.71], [-3.59, 6.73, 19.98], [-3.97, 3.9, 20.17], [-1.44, 7.36, 20.74], [-1.87, 4.51, 20.95], [-5.78, 8.02, 21.25], [-7.06, 2.58, 21.34], [-5.34, 2.26, 21.37], [-4.46, 6.8, 21.51], [-0.25, 1.2, 21.69], [-4.86, 5.15, 21.83], [-4.52, 1.12, 22.37], [-7.21, 3.92, 22.5], [-1.17, 4.76, 22.54], [-8.38, 6.48, 22.75], [-3.42, 7.53, 22.65], [-1.45, 0.89, 22.84], [-2.97, 1.86, 22.8], [-5.73, 4.62, 23.22], [-5.37, 0.55, 23.81], [-2.06, 4.3, 23.95], [-7.31, 7.1, 23.96], [-4.91, 3.36, 24.23], [-3.15, 3.06, 24.1], [-6.02, 6.0, 24.21], [-16.37, 6.58, 6.62], [-8.8, 4.4, 7.13], [-14.64, 7.73, 7.23], [-14.17, 4.25, 7.27], [-9.63, 0.11, 7.38], [-12.83, 3.06, 7.74], [-11.11, 2.69, 7.51], [-9.88, 7.16, 7.68], [-13.71, 1.56, 7.86], [-10.53, 5.54, 8.04], [-10.14, 1.45, 8.36], [-12.78, 4.0, 9.32], [-14.16, 5.0, 8.88], [-13.82, 6.69, 9.03], [-16.68, 7.83, 9.03], [-14.86, 1.27, 9.15], [-8.58, 2.26, 9.02], [-11.25, 4.88, 9.43], [-10.95, 0.85, 9.8], [-15.65, 4.8, 9.74], [-12.82, 7.49, 10.24], [-10.44, 3.73, 10.41], [-8.74, 3.45, 10.39], [-11.55, 6.27, 10.52], [-14.13, 1.61, 10.72], [-15.92, 6.91, 10.99], [-11.92, 2.21, 11.44], [-13.75, 7.6, 11.72], [-16.11, 2.96, 12.05], [-11.21, 5.56, 12.1], [-9.47, 5.41, 12.27], [-14.89, 1.67, 12.31], [-12.25, 4.25, 12.53], [-15.47, 0.06, 12.58], [-8.66, 4.23, 13.27], [-11.53, 6.86, 13.31], [-13.05, 7.81, 13.32], [-11.09, 1.22, 13.55], [-13.87, 2.28, 13.59], [-13.37, 3.95, 13.81], [-14.89, 4.9, 13.82], [-9.98, 7.52, 13.86], [-9.48, 3.44, 14.56], [-14.17, 7.51, 14.61], [-10.07, 1.83, 14.83], [-9.16, 6.34, 14.87], [-15.21, 6.2, 15.03], [-8.85, 0.54, 15.09], [-12.7, 4.17, 15.41], [-13.13, 1.31, 15.6], [-10.54, 4.79, 16.13], [-10.97, 1.93, 16.33], [-14.82, 5.56, 16.65], [-9.93, 8.16, 16.7], [-15.98, 8.02, 16.87], [-13.6, 4.27, 16.91], [-10.97, 6.85, 17.13], [-14.19, 2.66, 17.18], [-15.17, 6.84, 17.88], [-8.78, 1.2, 17.91], [-10.3, 2.15, 17.93], [-9.8, 3.83, 18.15], [-12.58, 4.88, 18.19], [-12.09, 6.55, 18.41], [-13.61, 7.5, 18.43], [-15.01, 1.87, 18.46], [-16.02, 6.03, 19.13], [-11.38, 1.85, 19.23], [-8.76, 4.42, 19.43], [-14.21, 0.64, 19.41], [-12.48, 0.62, 19.76], [-15.32, 3.17, 19.65], [-11.42, 6.67, 20.01], [-11.81, 3.96, 20.2], [-9.3, 7.34, 20.79], [-9.59, 4.56, 20.98], [-13.5, 8.2, 21.37], [-14.86, 2.54, 21.25], [-13.14, 2.22, 21.27], [-12.34, 6.85, 21.51], [-8.1, 1.3, 21.9], [-12.88, 5.24, 21.88], [-12.55, 1.3, 22.7], [-15.24, 3.81, 22.42], [-8.78, 4.78, 22.52], [-16.26, 6.42, 22.69], [-11.09, 7.41, 22.57], [-9.46, 0.81, 22.77], [-10.83, 1.69, 23.31], [-13.78, 4.48, 23.14], [-13.34, 0.32, 23.87], [-9.66, 4.04, 23.78], [-15.43, 7.02, 24.09], [-12.84, 3.07, 23.68], [-11.17, 3.32, 24.05], [-14.3, 5.65, 24.43], [-6.94, 7.94, 45.22], [-0.94, 3.04, 44.82], [-15.55, 4.36, 44.76], [-2.85, 1.42, 44.41], [-5.52, 8.02, 43.51], [-3.62, 2.86, 43.91], [-3.21, 5.93, 43.79], [-5.04, 1.97, 43.38], [-16.36, 7.07, 43.11], [-15.25, 4.21, 42.97], [-2.33, 6.7, 42.67], [-6.56, 5.97, 42.58], [-3.17, 8.07, 42.26], [-2.79, 3.16, 42.44], [-0.82, 2.16, 42.17], [-14.99, 5.87, 41.5], [-4.37, 0.57, 41.27], [-5.4, 3.85, 41.37], [-2.03, 5.82, 41.28], [-6.23, 5.26, 41.13], [-15.99, 3.65, 40.5], [-14.75, 0.89, 40.43], [-2.07, 1.62, 40.24], [-5.17, 6.11, 40.2], [-3.44, 0.74, 39.83], [-3.25, 4.49, 39.64], [-4.33, 2.11, 39.22], [-15.81, 3.15, 38.83], [-15.85, 6.61, 38.83], [-14.5, 4.15, 38.47], [-2.92, 6.43, 38.54], [-1.58, 3.98, 38.18], [-1.61, 7.43, 38.18], [-4.56, 4.34, 37.78], [-5.64, 1.96, 37.39], [-5.41, 5.75, 37.16], [-3.62, 0.37, 36.89], [-13.89, 0.78, 36.79], [-1.12, 1.4, 36.55], [-1.41, 6.92, 36.5], [-2.62, 1.2, 35.9], [-15.33, 4.63, 35.83], [-3.4, 2.64, 35.68], [-4.6, 5.87, 35.66], [-2.61, 4.84, 35.38], [-15.06, 0.24, 34.92], [-6.01, 3.35, 34.63], [-14.26, 2.44, 34.61], [-2.33, 0.45, 34.46], [-15.05, 3.88, 34.39], [-2.13, 6.42, 33.8], [-0.96, 3.69, 33.74], [-3.77, 4.31, 33.5], [-5.52, 0.59, 33.39], [-5.2, 3.47, 33.13], [-4.97, 7.26, 32.91], [-6.04, 4.88, 32.51], [-1.94, 5.92, 32.12], [-0.5, 1.12, 32.12], [-16.21, 6.92, 31.76], [-3.16, 0.94, 31.83], [-3.29, 6.74, 31.47], [-1.85, 1.94, 31.47], [-6.27, 7.11, 31.06], [-14.36, 0.6, 30.67], [-5.55, 0.38, 30.57], [-5.48, 3.21, 30.03], [-15.62, 3.82, 30.02], [-2.94, 4.05, 29.55], [-1.58, 1.44, 29.78], [-4.47, 3.93, 28.95], [-16.58, 7.51, 28.43], [-5.14, 5.45, 28.8], [-4.67, 0.55, 29.12], [-4.26, 7.62, 28.77], [-1.04, 3.0, 28.2], [-14.67, 2.01, 28.18], [-15.87, 5.19, 27.34], [-4.41, 3.19, 27.48], [-1.24, 6.54, 27.16], [-1.66, 0.71, 27.14], [-2.82, 6.11, 27.08], [-5.57, 7.59, 26.95], [-16.32, 7.23, 25.74], [-13.87, 1.96, 26.65], [-5.5, 1.82, 25.73], [-14.78, 3.21, 25.95], [-2.18, 0.42, 25.55], [-0.98, 1.13, 24.59], [-3.24, 1.86, 25.5], [-14.0, 3.82, 45.22], [-9.47, 7.17, 44.82], [-7.02, 0.23, 44.76], [-11.38, 5.55, 44.41], [-12.58, 3.9, 43.51], [-12.15, 6.99, 43.91], [-10.27, 1.8, 43.79], [-13.57, 6.1, 43.38], [-7.83, 2.95, 43.11], [-6.72, 0.09, 42.97], [-9.39, 2.57, 42.67], [-13.61, 1.84, 42.58], [-10.22, 3.94, 42.26], [-11.32, 7.29, 42.44], [-9.35, 6.28, 42.17], [-6.46, 1.74, 41.5], [-12.9, 4.7, 41.27], [-13.93, 7.97, 41.37], [-9.09, 1.7, 41.28], [-13.29, 1.13, 41.13], [-8.93, 7.78, 40.5], [-7.69, 5.02, 40.43], [-10.6, 5.75, 40.24], [-12.23, 1.98, 40.2], [-11.97, 4.86, 39.83], [-10.3, 0.37, 39.64], [-12.86, 6.24, 39.22], [-8.76, 7.28, 38.83], [-7.31, 2.48, 38.83], [-5.97, 0.02, 38.47], [-9.98, 2.31, 38.54], [-10.11, 8.11, 38.18], [-8.67, 3.3, 38.18], [-11.61, 0.22, 37.78], [-14.17, 6.09, 37.39], [-12.47, 1.62, 37.16], [-12.16, 4.5, 36.89], [-6.84, 4.91, 36.79], [-9.65, 5.53, 36.55], [-8.47, 2.79, 36.5], [-11.15, 5.33, 35.9], [-6.8, 0.5, 35.83], [-11.93, 6.77, 35.68], [-11.66, 1.74, 35.66], [-9.66, 0.71, 35.38], [-8.01, 4.37, 34.92], [-14.55, 7.48, 34.63], [-7.21, 6.57, 34.61], [-10.86, 4.58, 34.46], [-7.99, 8.01, 34.39], [-9.19, 2.29, 33.8], [-9.49, 7.82, 33.74], [-10.83, 0.18, 33.5], [-14.05, 4.71, 33.39], [-13.73, 7.59, 33.13], [-12.03, 3.13, 32.91], [-13.1, 0.75, 32.51], [-9.0, 1.79, 32.12], [-9.03, 5.25, 32.12], [-7.68, 2.79, 31.76], [-11.69, 5.07, 31.83], [-10.35, 2.62, 31.47], [-10.38, 6.07, 31.47], [-13.33, 2.98, 31.06], [-7.35, 4.75, 30.68], [-14.09, 4.44, 30.47], [-14.02, 7.25, 30.15], [-8.55, 8.04, 30.14], [-11.51, 8.13, 29.57], [-10.07, 5.59, 29.83], [-13.08, 8.05, 29.04], [-8.44, 3.36, 28.77], [-12.22, 1.33, 29.12], [-13.2, 4.56, 29.02], [-11.16, 3.48, 28.73], [-9.66, 7.3, 28.3], [-7.66, 6.25, 28.08], [-7.48, 1.21, 27.43], [-13.22, 7.46, 27.53], [-8.3, 2.65, 27.29], [-10.76, 5.27, 27.4], [-9.86, 2.44, 26.81], [-12.47, 2.96, 26.91], [-7.38, 3.48, 26.2], [-6.67, 6.26, 26.68], [-13.57, 5.13, 26.41], [-7.8, 7.19, 25.73], [-10.25, 5.61, 25.7], [-10.7, 7.19, 25.72], [-11.66, 4.79, 25.08]], "relaxed_positions_A": [[-8.58, 6.58, 6.62], [-1.0, 4.4, 7.13], [-6.85, 7.73, 7.23], [-6.37, 4.25, 7.27], [-1.84, 0.11, 7.38], [-5.04, 3.06, 7.74], [-3.31, 2.69, 7.51], [-2.09, 7.16, 7.68], [-5.91, 1.56, 7.86], [-2.74, 5.54, 8.04], [-2.34, 1.45, 8.36], [-4.98, 4.0, 9.32], [-6.37, 5.0, 8.88], [-6.02, 6.69, 9.03], [-8.89, 7.83, 9.03], [-7.06, 1.27, 9.15], [-0.79, 2.26, 9.02], [-3.46, 4.88, 9.43], [-3.15, 0.85, 9.8], [-7.85, 4.8, 9.74], [-5.02, 7.49, 10.24], [-2.64, 3.73, 10.41], [-0.95, 3.45, 10.39], [-3.75, 6.27, 10.52], [-6.34, 1.61, 10.72], [-8.13, 6.91, 10.99], [-4.12, 2.21, 11.44], [-5.96, 7.6, 11.72], [-8.31, 2.96, 12.05], [-3.42, 5.56, 12.1], [-1.68, 5.41, 12.27], [-7.09, 1.67, 12.31], [-4.46, 4.25, 12.53], [-7.68, 0.06, 12.58], [-0.86, 4.23, 13.27], [-3.74, 6.86, 13.31], [-5.26, 7.81, 13.32], [-3.29, 1.22, 13.55], [-6.07, 2.28, 13.59], [-5.58, 3.95, 13.81], [-7.1, 4.9, 13.82], [-2.18, 7.52, 13.86], [-1.69, 3.44, 14.56], [-6.38, 7.51, 14.61], [-2.27, 1.83, 14.83], [-1.37, 6.34, 14.87], [-7.42, 6.2, 15.03], [-1.05, 0.54, 15.09], [-4.9, 4.17, 15.41], [-5.33, 1.31, 15.6], [-2.75, 4.79, 16.13], [-3.18, 1.93, 16.33], [-7.03, 5.56, 16.65], [-2.13, 8.16, 16.7], [-8.19, 8.02, 16.87], [-5.81, 4.27, 16.91], [-3.18, 6.85, 17.13], [-6.39, 2.66, 17.18], [-7.37, 6.84, 17.88], [-0.98, 1.2, 17.91], [-2.5, 2.15, 17.93], [-2.01, 3.83, 18.15], [-4.79, 4.88, 18.19], [-4.3, 6.55, 18.41], [-5.81, 7.5, 18.43], [-7.22, 1.87, 18.46], [-8.2, 6.05, 19.17], [-3.61, 1.81, 19.22], [-0.99, 4.43, 19.43], [-6.43, 0.67, 19.48], [-4.69, 0.52, 19.64], [-7.55, 3.14, 19.71], [-3.6, 6.77, 19.99], [-3.99, 3.89, 20.17], [-1.45, 7.39, 20.69], [-1.9, 4.51, 20.94], [-5.81, 8.03, 21.24], [-7.08, 2.58, 21.35], [-5.36, 2.29, 21.41], [-4.47, 6.81, 21.51], [-0.29, 1.22, 21.64], [-4.86, 5.16, 21.84], [-4.54, 1.13, 22.37], [-7.23, 3.92, 22.5], [-1.21, 4.78, 22.53], [-8.44, 6.47, 22.8], [-3.49, 7.57, 22.69], [-1.47, 0.91, 22.8], [-2.99, 1.89, 22.78], [-5.75, 4.62, 23.22], [-5.4, 0.54, 23.81], [-2.06, 4.33, 23.96], [-7.34, 7.09, 23.97], [-4.91, 3.37, 24.24], [-3.16, 3.09, 24.08], [-6.05, 5.99, 24.22], [-16.37, 6.58, 6.62], [-8.8, 4.4, 7.13], [-14.64, 7.73, 7.23], [-14.17, 4.25, 7.27], [-9.63, 0.11, 7.38], [-12.83, 3.06, 7.74], [-11.11, 2.69, 7.51], [-9.88, 7.16, 7.68], [-13.71, 1.56, 7.86], [-10.53, 5.54, 8.04], [-10.14, 1.45, 8.36], [-12.78, 4.0, 9.32], [-14.16, 5.0, 8.88], [-13.82, 6.69, 9.03], [-16.68, 7.83, 9.03], [-14.86, 1.27, 9.15], [-8.58, 2.26, 9.02], [-11.25, 4.88, 9.43], [-10.95, 0.85, 9.8], [-15.65, 4.8, 9.74], [-12.82, 7.49, 10.24], [-10.44, 3.73, 10.41], [-8.74, 3.45, 10.39], [-11.55, 6.27, 10.52], [-14.13, 1.61, 10.72], [-15.92, 6.91, 10.99], [-11.92, 2.21, 11.44], [-13.75, 7.6, 11.72], [-16.11, 2.96, 12.05], [-11.21, 5.56, 12.1], [-9.47, 5.41, 12.27], [-14.89, 1.67, 12.31], [-12.25, 4.25, 12.53], [-15.47, 0.06, 12.58], [-8.66, 4.23, 13.27], [-11.53, 6.86, 13.31], [-13.05, 7.81, 13.32], [-11.09, 1.22, 13.55], [-13.87, 2.28, 13.59], [-13.37, 3.95, 13.81], [-14.89, 4.9, 13.82], [-9.98, 7.52, 13.86], [-9.48, 3.44, 14.56], [-14.17, 7.51, 14.61], [-10.07, 1.83, 14.83], [-9.16, 6.34, 14.87], [-15.21, 6.2, 15.03], [-8.85, 0.54, 15.09], [-12.7, 4.17, 15.41], [-13.13, 1.31, 15.6], [-10.54, 4.79, 16.13], [-10.97, 1.93, 16.33], [-14.82, 5.56, 16.65], [-9.93, 8.16, 16.7], [-15.98, 8.02, 16.87], [-13.6, 4.27, 16.91], [-10.97, 6.85, 17.13], [-14.19, 2.66, 17.18], [-15.17, 6.84, 17.88], [-8.78, 1.2, 17.91], [-10.3, 2.15, 17.93], [-9.8, 3.83, 18.15], [-12.58, 4.88, 18.19], [-12.09, 6.55, 18.41], [-13.61, 7.5, 18.43], [-15.01, 1.87, 18.46], [-16.0, 6.04, 19.15], [-11.37, 1.85, 19.24], [-8.77, 4.43, 19.44], [-14.19, 0.67, 19.43], [-12.46, 0.59, 19.72], [-15.33, 3.18, 19.65], [-11.43, 6.71, 20.02], [-11.83, 3.95, 20.2], [-9.3, 7.35, 20.79], [-9.61, 4.55, 20.99], [-13.51, 8.22, 21.36], [-14.89, 2.56, 21.25], [-13.16, 2.3, 21.33], [-12.36, 6.87, 21.52], [-8.14, 1.32, 21.91], [-12.9, 5.27, 21.87], [-12.58, 1.3, 22.68], [-15.27, 3.84, 22.42], [-8.81, 4.75, 22.55], [-16.33, 6.46, 22.67], [-11.14, 7.44, 22.62], [-9.52, 0.85, 22.78], [-10.9, 1.73, 23.31], [-13.81, 4.5, 23.13], [-13.39, 0.36, 23.85], [-9.65, 3.98, 23.82], [-15.5, 7.07, 24.06], [-12.9, 3.13, 23.78], [-11.22, 3.37, 24.07], [-14.37, 5.69, 24.39], [-6.85, 7.99, 45.1], [-0.85, 3.09, 44.71], [-15.46, 4.41, 44.64], [-2.76, 1.47, 44.3], [-5.43, 8.08, 43.39], [-3.53, 2.91, 43.79], [-3.12, 5.98, 43.68], [-4.95, 2.02, 43.26], [-16.27, 7.12, 43.0], [-15.16, 4.26, 42.85], [-2.24, 6.75, 42.56], [-6.47, 6.02, 42.47], [-3.08, 8.12, 42.15], [-2.7, 3.21, 42.33], [-0.73, 2.21, 42.06], [-14.9, 5.92, 41.38], [-4.28, 0.62, 41.16], [-5.31, 3.9, 41.25], [-1.94, 5.87, 41.17], [-6.14, 5.31, 41.02], [-15.9, 3.7, 40.39], [-14.66, 0.94, 40.32], [-1.98, 1.67, 40.13], [-5.08, 6.16, 40.08], [-3.35, 0.79, 39.71], [-3.16, 4.55, 39.53], [-4.24, 2.16, 39.1], [-15.72, 3.2, 38.71], [-15.76, 6.66, 38.72], [-14.41, 4.2, 38.36], [-2.83, 6.49, 38.43], [-1.49, 4.03, 38.06], [-1.52, 7.48, 38.06], [-4.47, 4.4, 37.66], [-5.55, 2.01, 37.27], [-5.32, 5.8, 37.05], [-3.54, 0.42, 36.78], [-13.8, 0.83, 36.67], [-1.03, 1.45, 36.44], [-1.32, 6.97, 36.38], [-2.53, 1.25, 35.78], [-15.24, 4.68, 35.72], [-3.31, 2.69, 35.56], [-4.51, 5.92, 35.54], [-2.52, 4.89, 35.26], [-14.98, 0.3, 34.8], [-5.93, 3.4, 34.51], [-14.17, 2.5, 34.49], [-2.24, 0.5, 34.34], [-14.96, 3.93, 34.28], [-2.04, 6.47, 33.69], [-0.87, 3.74, 33.63], [-3.68, 4.36, 33.39], [-5.43, 0.64, 33.27], [-5.11, 3.52, 33.01], [-4.88, 7.31, 32.79], [-5.95, 4.93, 32.39], [-1.85, 5.97, 32.0], [-0.41, 1.17, 32.0], [-16.12, 6.97, 31.64], [-3.07, 1.0, 31.71], [-3.2, 6.8, 31.35], [-1.76, 1.99, 31.35], [-6.18, 7.16, 30.95], [-14.29, 0.65, 30.54], [-5.49, 0.44, 30.47], [-5.42, 3.22, 29.96], [-15.53, 3.83, 29.91], [-2.85, 4.01, 29.46], [-1.47, 1.47, 29.69], [-4.39, 3.94, 28.89], [-16.66, 7.51, 28.49], [-5.05, 5.47, 28.82], [-4.63, 0.6, 29.01], [-4.21, 7.65, 28.71], [-0.9, 3.0, 28.07], [-14.53, 1.95, 28.05], [-15.83, 5.27, 27.32], [-4.41, 3.27, 27.4], [-1.25, 6.58, 27.17], [-1.61, 0.74, 27.07], [-2.82, 6.12, 27.07], [-5.5, 7.55, 26.87], [-16.35, 7.32, 25.75], [-13.78, 2.02, 26.49], [-5.48, 1.84, 25.71], [-14.79, 3.3, 25.96], [-2.15, 0.44, 25.49], [-0.96, 1.17, 24.54], [-3.22, 1.87, 25.47], [-13.91, 3.87, 45.1], [-9.38, 7.22, 44.71], [-6.93, 0.28, 44.64], [-11.29, 5.6, 44.3], [-12.49, 3.95, 43.39], [-12.06, 7.04, 43.79], [-10.18, 1.85, 43.68], [-13.48, 6.15, 43.26], [-7.74, 3.0, 43.0], [-6.63, 0.14, 42.85], [-9.3, 2.62, 42.56], [-13.52, 1.89, 42.47], [-10.13, 3.99, 42.15], [-11.23, 7.34, 42.33], [-9.27, 6.33, 42.06], [-6.37, 1.8, 41.38], [-12.81, 4.75, 41.16], [-13.84, 8.03, 41.25], [-9.0, 1.75, 41.17], [-13.2, 1.18, 41.02], [-8.84, 7.83, 40.39], [-7.6, 5.07, 40.32], [-10.51, 5.8, 40.13], [-12.14, 2.04, 40.08], [-11.88, 4.92, 39.71], [-10.21, 0.42, 39.53], [-12.77, 6.29, 39.1], [-8.67, 7.33, 38.71], [-7.23, 2.53, 38.72], [-5.88, 0.08, 38.36], [-9.89, 2.36, 38.43], [-10.02, 8.16, 38.06], [-8.58, 3.36, 38.06], [-11.52, 0.27, 37.66], [-14.08, 6.14, 37.27], [-12.38, 1.68, 37.05], [-12.07, 4.55, 36.78], [-6.75, 4.96, 36.67], [-9.56, 5.58, 36.44], [-8.38, 2.84, 36.38], [-11.06, 5.38, 35.78], [-6.71, 0.55, 35.72], [-11.84, 6.82, 35.56], [-11.57, 1.8, 35.54], [-9.57, 0.76, 35.26], [-7.92, 4.42, 34.8], [-14.46, 7.53, 34.51], [-7.12, 6.62, 34.49], [-10.77, 4.63, 34.34], [-7.9, 8.06, 34.28], [-9.1, 2.35, 33.69], [-9.4, 7.87, 33.63], [-10.74, 0.23, 33.39], [-13.96, 4.77, 33.27], [-13.64, 7.65, 33.01], [-11.94, 3.18, 32.79], [-13.01, 0.8, 32.39], [-8.91, 1.84, 32.0], [-8.94, 5.3, 32.0], [-7.59, 2.84, 31.64], [-11.6, 5.12, 31.71], [-10.26, 2.67, 31.35], [-10.29, 6.12, 31.35], [-13.24, 3.03, 30.95], [-7.26, 4.8, 30.54], [-14.01, 4.49, 30.35], [-13.96, 7.35, 30.04], [-8.49, 8.07, 30.09], [-11.45, 8.06, 29.38], [-9.98, 5.62, 29.72], [-13.02, 8.12, 28.91], [-8.42, 3.41, 28.75], [-12.05, 1.43, 29.05], [-13.14, 4.63, 28.89], [-11.06, 3.53, 28.54], [-9.51, 7.27, 28.18], [-7.51, 6.25, 28.11], [-7.33, 1.27, 27.52], [-13.32, 7.58, 27.41], [-8.24, 2.63, 27.31], [-10.36, 5.25, 27.12], [-9.8, 2.28, 26.88], [-12.38, 3.04, 26.72], [-7.41, 3.46, 26.15], [-6.6, 6.22, 26.65], [-13.57, 5.25, 26.33], [-7.8, 7.14, 25.76], [-10.28, 5.9, 25.44], [-10.84, 7.41, 25.8], [-11.7, 5.0, 24.94]], "largest_force_eV_per_A": 0.052}, "notes_on_the_results": {"warnings": ["Bi₂Se₃O₁₀'s bare levels, and so the dipole, are those of its partly filled plane, and may be far from a real surface's. So may the line-up, where the crystals hardly bond.", "The joined cell has rearranged, moving an atom of O in Bi₂Se₃O₁₀ by 2.5 Å, and another search could end elsewhere.", "Alone, the slab of CaAl₄O₇ has rearranged, moving an atom of Al by 1.5 Å. Its bare levels are that slab's, and the work is measured against it.", "Alone, the slab of Bi₂Se₃O₁₀ has rearranged, moving an atom of O by 1.8 Å. Its bare levels are that slab's, and the work is measured against it.", "The method joins the film to the table's slab again only where under 0.5 J/m² of work is left, so this joined cell is the search's own, and may not be the lowest. A lower one would have a higher work, and could have another line-up and dipole.", "The comparison with measurements had each search's own bare slabs and joined cell, so it doesn't test a work that is found this way.", "The comparison with measurements had no search of the whole zone, and took every spin–orbit shift from r²SCAN, so it doesn't test how the edges of Bi₂Se₃O₁₀ are found here."]}, "run_times": ["structure search with the learned potential PET-MAD and D3 (372 atoms): 2,096 s on 16 vCPUs (AMD EPYC).", "r²SCAN+rVV10 potentials and edges of a bulk crystal in our DFT code, 2 runs (24 to 30 atoms): 5 to 12 s each on 16 vCPUs (AMD EPYC).", "HSE06 band edges of a bulk crystal in our DFT code (24 atoms): 12 s on 16 vCPUs (AMD EPYC).", "HSE06 band edges of a bulk crystal in our DFT code (30 atoms): 10 s on 60 vCPUs (AMD EPYC).", "r²SCAN+rVV10 relaxation of a slab in our DFT code, 9 runs (180 to 372 atoms): 121 to 4,215 s each on 16 vCPUs (AMD EPYC, Intel Xeon).", "r²SCAN+rVV10 single point of a slab in our DFT code, 3 runs (372 atoms): 356 to 470 s each on 60 vCPUs (AMD EPYC, Intel Xeon).", "r²SCAN+rVV10 single point of a slab in our DFT code, 4 runs (180 to 192 atoms): 106 to 300 s each on 16 vCPUs (AMD EPYC, Intel Xeon).", "r²SCAN+rVV10 single point of the table's slab in our DFT code (192 atoms): 243 s on 16 vCPUs (Intel Xeon).", "HSE06 band edges of CaAl₄O₇, at listed points and over the zone, in our DFT code (24 atoms): 15 s on 16 vCPUs (AMD EPYC).", "HSE06 band edges of Bi₂Se₃O₁₀, at listed points and over the zone, in our DFT code (30 atoms): 31 s on 16 vCPUs (Intel Xeon).", "HSE06 band edges of Bi₂Se₃O₁₀ over the zone, without and with spin–orbit coupling, each started from r²SCAN, in our DFT code (30 atoms): 659 s on 16 vCPUs (Intel Xeon)."]}